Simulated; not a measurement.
{"subject": "Diffusion of Th along the coincidence interface of Ir(111) with bcc Ta(110)", "series": ["Solutes and the host's own atoms diffusing along the coincidence interface of Ir(111) with bcc Ta(110), in which the moving element changes", "Diffusion of Th along interfaces of Ir (fcc), in which the liner or cap changes"], "method": "Plane-wave PAW r²SCAN, at a cutoff of 570 eV, with no spin–orbit coupling, zero-point energy, tunnelling or entropy. The periodic cell has 112 sites and one defect, 8.2 Å from its images. Its size is fixed, as are the atoms at its second interface, 13.4 Å away through the Ir and 9.4 Å on the other side. The perfect crystal's cell has 108 sites, and meshes that are about as dense. A learned potential proposed the defect's forms and the hops between them, some of several atoms at once, from 4.5 Å into the Ir, where heights are negative, to 1.0 Å beyond the interface. The guest wasn't tried on the sites of the Ta or inside that, where it may lie lower. An optimiser of ours then relaxed on r²SCAN's forces the forms that might be lowest, and the forms and saddles of the lowest routes, aiming at 0.03 eV/Å, on 5 k-points and with a Gaussian smearing of 0.25 eV. Those runs had no spin. It passed by those of the host's hops that the potential, corrected by the case's DFT results, put about 0.3 eV or more under their route's top. Hops in which atoms pass from site to site in a ring round the cell were left out. Each relaxed hop was traced from end to end, in steps that move no atom by more than about 1 Å, so a short one may have no points but its ends and its top. No frequencies were calculated. Each energy is a single point on 33 k-points, with a search for lower electronic states, extrapolated from a smearing of 0.15 eV. There the program solves a few k-points and interpolates to the rest, and the search's trials take a coarser mesh. The other methods are such single points on r²SCAN's deciding structures, on 33 k-points, scaled to their own volume of Ir: PBEsol (330 eV, lengths × 0.9959) and RPBE (330 eV, lengths × 1.011). Lengths, charges and moments are r²SCAN's. A route is a chain of hops that carries Th on without end, at least partly along the named direction, and its migration barrier is its highest point over that defect's lowest form. A guest and its vacancy or extra atom travel together, within about half the cell's width, so routes on which they part are left out. Each activation energy counts from the lowest state in its own cell, so where the interface binds the mover it can have a higher one than the crystal and still carry more. An activation energy adds the cost of forming that defect from the lowest state of Th in the same cell, with the host's atoms taken from or given to the perfect crystal.", "known_errors": "In random cases without a gap, a second search, twice as hard and on another potential, changed the easiest direction's value by 0.03 eV on average (2% of the mean value), and by over 0.1 eV in 4 of 32, and the other direction's by 0.02 eV on average (1% of the mean value), and by over 0.1 eV in 3 of 32. In tests, mostly of metals' grain boundaries, a new search in a cell of about twice the area changed the easiest direction's value by 0.15 eV on average (8% of the mean value), and by over 0.1 eV in 7 of 12, and the other direction's by 0.13 eV on average (6% of the mean value), and by over 0.1 eV in 3 of 11. One ordered boundary or interface at 0 K isn't a real one, which is more disordered and has many routes.", "lab_check": "This sort missed its lab check, of activation energies along wires' interfaces. Differences between liners or caps were off by 0.39 eV, or 128% of their measured size. Real liners and caps are often amorphous, and ours are crystals.", "clean_interface": {"method": "r²SCAN", "surface_cells_of_wire_and_partner": [6, 5], "angle_between_their_shortest_lattice_vectors_deg": 19.5, "wire_strain_percent": 0, "partner_principal_strains_percent": [0.8, -1.3], "wire_thickness_A": 13.4, "partner_thickness_A": 9.3, "wire_atoms_in_a_full_layer": 12, "wire_atoms_added_at_the_interface": 0, "wires_outer_layers": [{"atoms": 12, "spacing_from_the_partners_first_layer_A": 2.3}], "pairs_across_the_interface": {"Ir-Ta": {"shortest_A": 2.51, "within_3.73_A": {"pairs_per_nm2": 52.1, "mean_A": 3.0}}}, "work_of_separation_J_m2": 5.7, "work_of_parting_one_layer_within_the_wire_J_m2": 3.67, "found_by": "learned potentials' searches over translations and the number of the wire's atoms, with the lowest forms relaxed in r²SCAN. The orientation and termination were chosen, and the interface was kept sharp."}, "doubts": ["Some of these results are doubtful; see the notes after them."], "in_the_perfect_crystal": [{"defect": "Th on a site", "searched": {"PET-MAD": {"starts": 5, "forms": 1}, "r²SCAN": {"forms": 1}}, "forms": [{"form": "A", "Th": {"neighbours_A": {"Ir": [2.81, 2.81, 2.81, 2.81, 2.81, 2.81, 2.81, 2.81, 2.81, 2.81, 2.81, 2.81]}, "next_atom_beyond_those_A": 3.84, "Voronoi_volume_A3": 15.7, "from_the_nearest_Ir_site_A": 0.0, "Bader_charge_e": 1.69}, "over_the_lowest_form_eV": {"r²SCAN": 0.0}}], "lowest_form_over_the_lowest_state_of_Th_here_eV": {"r²SCAN": 0.0, "PBEsol": 0.0, "RPBE": 0.0}}, {"defect": "Th in place of Ir, with one Ir vacancy", "searched": {"PET-MAD": {"starts": 20, "forms": 4, "paths": 8}, "r²SCAN": {"forms": 2, "paths": 2}}, "forms": [{"form": "A", "Th": {"neighbours_A": {"Ir": [2.68, 2.68, 2.69, 2.69, 2.84, 2.85, 3.01, 3.01, 3.01, 3.01, 3.19, 3.48, 3.48]}, "next_atom_beyond_those_A": 3.87, "Voronoi_volume_A3": 18.1, "from_the_nearest_Ir_site_A": 0.49, "Bader_charge_e": 1.76}, "emptiest_Ir_site_before_it_was_emptied": {"neighbours_A": {"Ir": [2.72, 2.72, 2.72, 2.72, 2.72, 2.72, 2.72, 2.72, 2.72, 2.72, 2.72, 2.72]}, "next_atom_beyond_those_A": 3.84, "Voronoi_volume_A3": 14.2}, "nearest_atom_to_that_site_now_A": 2.23, "Th_to_that_A": 2.23, "over_the_lowest_form_eV": {"r²SCAN": 0.0}}, {"form": "B", "Th": {"neighbours_A": {"Ir": [2.81, 2.81, 2.81, 2.81, 2.81, 2.82, 2.82, 2.82, 2.82, 2.82, 2.83, 2.83]}, "next_atom_beyond_those_A": 3.82, "Voronoi_volume_A3": 15.8, "from_the_nearest_Ir_site_A": 0.03, "Bader_charge_e": 1.68}, "emptiest_Ir_site_before_it_was_emptied": {"neighbours_A": {"Ir": [2.72, 2.72, 2.72, 2.72, 2.72, 2.72, 2.72, 2.72, 2.72, 2.72, 2.72, 2.72]}, "next_atom_beyond_those_A": 3.84, "Voronoi_volume_A3": 14.2}, "nearest_atom_to_that_site_now_A": 2.6, "Th_to_that_A": 4.68, "over_the_lowest_form_eV": {"r²SCAN": 1.18}}], "lowest_form_over_the_lowest_state_of_Th_here_eV": {"r²SCAN": 0.45, "PBEsol": 0.73, "RPBE": 0.51}, "main_hops": [{"hop": 1, "between_forms": ["A", "A"], "atoms_that_move_A": [["Th", 1.74]], "Th_at_the_top": {"neighbours_A": {"Ir": [2.58, 2.58, 2.58, 2.58]}, "next_atom_beyond_those_A": 3.07, "Voronoi_volume_A3": 19.2, "Bader_charge_e": 1.76}, "top_over_its_two_ends_eV": {"r²SCAN": [0.26, 0.26]}, "top_over_the_lowest_form_eV": {"r²SCAN": 0.26}}, {"hop": 2, "between_forms": ["A", "B"], "atoms_that_move_A": [["Ir", 2.57]], "Ir_at_the_top": {"neighbours_A": {"Ir": [2.47, 2.48, 2.52, 2.53, 2.87, 2.9, 2.99, 3.06], "Th": [3.1]}, "next_atom_beyond_those_A": 3.52, "Voronoi_volume_A3": 17.7, "Bader_charge_e": -0.05}, "top_over_its_two_ends_eV": {"r²SCAN": [2.54, 1.36]}, "top_over_the_lowest_form_eV": {"r²SCAN": 2.54}}], "lowest_route_in_any_direction": {"hops_in_a_repeat": 7, "repeat_A": 2.72, "highest_hop": 2, "migration_barrier_eV": {"r²SCAN": 2.54, "PBEsol": 2.65, "RPBE": 2.35}}}, {"defect": "Th as an interstitial, or on a site beside an interstitial Ir atom", "not_calculated": "The learned potential put this defect's forms, and any routes that it found, over 1 eV above another's."}], "at_the_interface": [{"defect": "Th on a site", "searched": {"PET-MAD": {"starts": 28, "forms": 12}, "r²SCAN": {"forms": 3}}, "forms": [{"form": "A", "Th": {"height_A": -3.18, "neighbours_A": {"Ir": [2.76, 2.77, 2.8, 2.81, 2.82, 2.83, 2.83, 2.88, 2.88, 2.92, 2.96, 2.96]}, "next_atom_beyond_those_A": 3.69, "Voronoi_volume_A3": 16.3, "from_the_nearest_Ir_site_A": 0.22, "Bader_charge_e": 1.71}, "over_the_lowest_form_eV": {"r²SCAN": 0.0}}], "lowest_form_over_the_lowest_state_of_Th_here_eV": {"r²SCAN": 0.06, "PBEsol": 0.0, "RPBE": 0.0}}, {"defect": "Th in place of Ir, with one Ir vacancy", "searched": {"PET-MAD": {"starts": 292, "forms": 179, "paths": 453}, "r²SCAN": {"forms": 35, "paths": 14, "further_tops_looked_at": 23}}, "forms": [{"form": "A", "Th": {"height_A": -2.81, "neighbours_A": {"Ir": [2.71, 2.72, 2.72, 2.83, 2.84, 2.9, 2.91, 3.01, 3.15, 3.2, 3.31, 3.4, 3.44]}, "next_atom_beyond_those_A": 3.81, "Voronoi_volume_A3": 18.8, "from_the_nearest_Ir_site_A": 0.69, "Bader_charge_e": 1.8}, "emptiest_Ir_site_before_it_was_emptied": {"height_A": -1.23, "neighbours_A": {"Ta": [2.51, 3.19], "Ir": [2.66, 2.68, 2.69, 2.69, 2.69, 2.72, 2.74, 2.76, 2.79]}, "next_atom_beyond_those_A": 3.66, "Voronoi_volume_A3": 14.9}, "nearest_atom_to_that_site_now_A": 2.01, "Th_to_that_A": 2.01, "over_the_lowest_form_eV": {"r²SCAN": 0.0}}, {"form": "B", "Th": {"height_A": -2.85, "neighbours_A": {"Ir": [2.72, 2.72, 2.74, 2.81, 2.82, 2.82, 2.98, 3.04, 3.13, 3.16, 3.27, 3.4, 3.44]}, "next_atom_beyond_those_A": 3.79, "Voronoi_volume_A3": 18.6, "from_the_nearest_Ir_site_A": 0.61, "Bader_charge_e": 1.78}, "emptiest_Ir_site_before_it_was_emptied": {"height_A": -1.23, "neighbours_A": {"Ta": [2.51, 3.19], "Ir": [2.66, 2.68, 2.69, 2.69, 2.69, 2.72, 2.74, 2.76, 2.79]}, "next_atom_beyond_those_A": 3.66, "Voronoi_volume_A3": 14.9}, "nearest_atom_to_that_site_now_A": 2.11, "Th_to_that_A": 2.11, "over_the_lowest_form_eV": {"r²SCAN": 0.09}}, {"form": "C", "Th": {"height_A": -2.72, "neighbours_A": {"Ir": [2.73, 2.74, 2.79, 2.82, 2.86, 2.89, 2.96, 3.04, 3.2, 3.24, 3.25, 3.36, 3.39]}, "next_atom_beyond_those_A": 3.83, "Voronoi_volume_A3": 19.0, "from_the_nearest_Ir_site_A": 0.73, "Bader_charge_e": 1.81}, "emptiest_Ir_site_before_it_was_emptied": {"height_A": -1.17, "neighbours_A": {"Ta": [2.53, 3.04], "Ir": [2.58, 2.69, 2.72, 2.73, 2.73, 2.74, 2.76, 2.77, 2.79]}, "next_atom_beyond_those_A": 3.37, "Voronoi_volume_A3": 14.8}, "nearest_atom_to_that_site_now_A": 2.03, "Th_to_that_A": 2.03, "over_the_lowest_form_eV": {"r²SCAN": 0.09}}, {"form": "D", "Th": {"height_A": -3.28, "neighbours_A": {"Ir": [2.7, 2.71, 2.76, 2.77, 2.88, 2.89, 2.9, 3.02, 3.09, 3.09, 3.15, 3.34]}, "next_atom_beyond_those_A": 3.53, "Voronoi_volume_A3": 18.5, "from_the_nearest_Ir_site_A": 0.48, "Bader_charge_e": 1.78}, "emptiest_Ir_site_before_it_was_emptied": {"height_A": -3.43, "neighbours_A": {"Ir": [2.69, 2.69, 2.69, 2.7, 2.72, 2.72, 2.73, 2.73, 2.73, 2.75, 2.75, 2.76]}, "next_atom_beyond_those_A": 3.8, "Voronoi_volume_A3": 14.2}, "nearest_atom_to_that_site_now_A": 2.27, "Th_to_that_A": 2.27, "over_the_lowest_form_eV": {"r²SCAN": 0.5}}, {"form": "E", "Th": {"height_A": -3.29, "neighbours_A": {"Ir": [2.68, 2.69, 2.72, 2.73, 2.92, 2.95, 2.97, 2.98, 3.05, 3.1, 3.22, 3.3]}, "next_atom_beyond_those_A": 3.51, "Voronoi_volume_A3": 18.6, "from_the_nearest_Ir_site_A": 0.58, "Bader_charge_e": 1.77}, "emptiest_Ir_site_before_it_was_emptied": {"height_A": -3.41, "neighbours_A": {"Ir": [2.7, 2.7, 2.7, 2.71, 2.72, 2.72, 2.73, 2.73, 2.73, 2.77, 2.78, 2.79]}, "next_atom_beyond_those_A": 3.8, "Voronoi_volume_A3": 14.4}, "nearest_atom_to_that_site_now_A": 2.16, "Th_to_that_A": 2.16, "over_the_lowest_form_eV": {"r²SCAN": 0.7}}, {"form": "F", "Th": {"height_A": -2.97, "neighbours_A": {"Ir": [2.66, 2.79, 2.8, 2.83, 2.83, 2.85, 2.89, 3.02, 3.06, 3.07, 3.07, 3.28]}, "next_atom_beyond_those_A": 3.56, "Voronoi_volume_A3": 17.6, "from_the_nearest_Ir_site_A": 0.46, "Bader_charge_e": 1.75}, "emptiest_Ir_site_before_it_was_emptied": {"height_A": -1.17, "neighbours_A": {"Ta": [2.53, 3.04], "Ir": [2.58, 2.69, 2.72, 2.73, 2.73, 2.74, 2.76, 2.77, 2.79]}, "next_atom_beyond_those_A": 3.37, "Voronoi_volume_A3": 14.8}, "nearest_atom_to_that_site_now_A": 1.6, "Th_to_that_A": 2.34, "host_atoms_well_off_their_sites": 2, "over_the_lowest_form_eV": {"r²SCAN": 1.17}}], "lowest_form_over_the_lowest_state_of_Th_here_eV": {"r²SCAN": 0.0, "PBEsol": 0.15, "RPBE": 0.01}, "main_hops": [{"hop": 1, "between_forms": ["D", "E"], "atoms_that_move_A": [["Th", 1.7]], "Th_at_the_top": {"height_A": -3.31, "neighbours_A": {"Ir": [2.59, 2.61, 2.64, 2.66]}, "next_atom_beyond_those_A": 3.05, "Voronoi_volume_A3": 19.5, "Bader_charge_e": 1.78}, "top_over_its_two_ends_eV": {"r²SCAN": [0.31, 0.1]}, "top_over_the_lowest_form_eV": {"r²SCAN": 0.8}}, {"hop": 2, "between_forms": ["F", "E"], "atoms_that_move_A": [["Ir", 2.6], ["Ir", 1.93], ["Ir", 1.53], ["Ir", 0.99]], "Ir_at_the_top": {"height_A": -2.4, "neighbours_A": {"Ir": [2.47, 2.5, 2.64, 2.67, 2.68, 2.99], "Ta": [2.63], "Th": [2.92]}, "next_atom_beyond_those_A": 3.26, "Voronoi_volume_A3": 16.5, "Bader_charge_e": -0.35}, "top_over_its_two_ends_eV": {"r²SCAN": [1.21, 1.68]}, "top_over_the_lowest_form_eV": {"r²SCAN": 2.38}}], "lowest_route_along_[-101]": {"highest_hop": 2, "migration_barrier_eV": {"r²SCAN": 2.38, "PBEsol": 2.4, "RPBE": 2.13}}, "lowest_route_along_[1-21]": {"highest_hop": 2, "migration_barrier_eV": {"r²SCAN": 2.38, "PBEsol": 2.4, "RPBE": 2.13}}}, {"defect": "Th as an interstitial, or on a site beside an interstitial Ir atom", "not_calculated": "The learned potential put this defect's forms, and any routes that it found, over 1 eV above another's."}], "result": {"in the perfect crystal": {"carried_in_r²SCAN_by": "Th in place of Ir, with one Ir vacancy", "activation_energy_eV": {"r²SCAN": 3.0, "PBEsol": 3.38, "RPBE": 2.86}}, "along [-101]": {"carried_in_r²SCAN_by": "Th in place of Ir, with one Ir vacancy", "activation_energy_eV": {"r²SCAN": 2.38, "PBEsol": 2.55, "RPBE": 2.14}}, "along [1-21]": {"carried_in_r²SCAN_by": "Th in place of Ir, with one Ir vacancy", "activation_energy_eV": {"r²SCAN": 2.38, "PBEsol": 2.55, "RPBE": 2.14}}, "segregation_energy_eV_negative_if_bound": {"r²SCAN": -0.78, "PBEsol": -0.73, "RPBE": -0.65}, "easiest_top_over_the_lowest_state_in_the_perfect_crystal_eV": {"r²SCAN": 1.6, "PBEsol": 1.81, "RPBE": 1.49}, "easiest_direction_less_the_perfect_crystal_eV": {"r²SCAN": -0.62, "PBEsol": -0.83, "RPBE": -0.72}, "agreement": "The methods agree on the sign. In r²SCAN, PBEsol and RPBE the activation energy is lower along the interface. They span 0.21 eV, or 25% of the largest.", "with_the_segregation_energy_counted": {"about": "That difference plus the segregation energy is the change in the activation energy of the flux of Th, while it's dilute and in equilibrium with the perfect crystal. A strongly bound one soon fills its sites, and then gains less.", "easiest_direction_less_the_perfect_crystal_eV": {"r²SCAN": -1.39, "PBEsol": -1.57, "RPBE": -1.37}, "agreement": "The methods agree on the sign. In r²SCAN, PBEsol and RPBE that flux has a lower activation energy along the interface. They span 0.20 eV, or 13% of the largest."}, "log10_rates": {"about": "The common logarithm of (kT/h) exp(−E/kT), per second, with that activation energy as E. The prefactor is assumed, and entropies and correlation are left out, so it may be off by a few powers of ten.", "at_100_C": {"easiest direction": {"r²SCAN": -19.3, "PBEsol": -21.5, "RPBE": -16.0, "spread": 5.5}, "perfect crystal": {"r²SCAN": -27.6, "PBEsol": -32.8, "RPBE": -25.7, "spread": 7.1}}, "at_400_C": {"easiest direction": {"r²SCAN": -4.7, "PBEsol": -5.9, "RPBE": -2.9, "spread": 3.0}, "perfect crystal": {"r²SCAN": -9.3, "PBEsol": -12.2, "RPBE": -8.3, "spread": 3.9}}}}, "structures": {"of": "Th in place of Ir, with one Ir vacancy, at the interface, relaxed in r²SCAN", "cell_A": [[-4.078, 7.0634, 0.0], [-6.7967, -7.0634, 0.0], [-0.947, -0.6161, 22.7645]], "interface_at_z_A": 11.38, "symbols": "Ta Ta Ta Ta Ta Ta Ta Ta Ta Ta Ir Ir Ir Ir Ir Ir Ir Ir Ir Ir Ir Ir Ta Ta Ta Ta Ta Ta Ta Ta Ta Ta Ta Ta Ta Ta Ta Ta Ta Ta Ta Ta Ta Ta Ta Ta Ta Ta Ta Ta Ta Ta Ir Ir Ir Ir Ir Ir Ir Ir Ir Ir Ir Ir Ir Ir Ir Ir Ir Ir Ir Ir Ir Ir Ir Ir Ir Ir Ir Ir Ir Ir Ir Ir Ir Ir Ir Ir Ir Ir Ir Ir Ir Ir Ir Ir Ir Ir Ir Ir Ir Ir Ir Ir Ir Ir Ir Ir Ir Ir Th", "lowest_form_A": [[0.22, 5.04, 19.52], [-2.15, 3.56, 19.55], [-4.52, 2.13, 19.56], [-1.58, 0.84, 19.54], [-2.64, 6.32, 19.55], [5.66, 5.04, 19.52], [3.28, 3.56, 19.55], [0.91, 2.13, 19.56], [3.86, 0.84, 19.54], [2.8, 6.32, 19.55], [-5.72, 2.32, 21.83], [-1.53, 4.69, 21.83], [-4.34, 0.01, 21.92], [-4.2, 4.62, 21.78], [-1.58, -0.14, 21.87], [-2.92, 2.25, 21.82], [-0.28, 2.32, 21.83], [3.91, 4.69, 21.83], [1.1, 0.01, 21.92], [1.24, 4.62, 21.78], [3.85, -0.14, 21.87], [2.52, 2.25, 21.82], [-5.61, -0.08, 12.65], [-1.14, 5.5, 12.54], [-3.62, 4.14, 12.25], [-0.6, 2.66, 12.56], [-3.15, 1.31, 12.73], [-2.66, 6.3, 14.9], [0.3, 4.89, 14.89], [-2.17, 3.48, 14.82], [-4.61, 2.08, 14.96], [-1.55, 0.65, 14.94], [-1.2, 5.65, 17.19], [-3.64, 4.24, 17.18], [-0.63, 2.82, 17.19], [-3.08, 1.42, 17.22], [-5.53, -0.0, 17.24], [0.01, -0.15, 12.53], [4.37, 5.54, 12.53], [1.78, 4.28, 12.55], [4.79, 2.71, 12.58], [2.3, 1.4, 12.55], [2.78, 6.31, 14.93], [5.79, 4.88, 14.84], [3.3, 3.51, 14.88], [0.87, 2.07, 14.91], [3.81, 0.68, 14.93], [4.26, 5.66, 17.19], [1.79, 4.25, 17.19], [4.81, 2.84, 17.21], [2.35, 1.43, 17.21], [-0.08, -0.01, 17.23], [-3.37, 2.17, 1.36], [0.73, 4.5, 1.31], [-0.65, 6.87, 1.35], [-1.96, 4.47, 1.33], [-3.34, 6.83, 1.33], [-0.64, 2.11, 1.34], [-2.0, 1.36, 3.56], [-3.35, 3.73, 3.55], [0.72, 6.08, 3.55], [-0.61, 3.72, 3.52], [-2.0, 6.06, 3.54], [-4.71, 1.36, 3.55], [-0.67, 0.59, 5.78], [-2.0, 2.94, 5.77], [-3.36, 5.29, 5.75], [-4.71, 2.93, 5.75], [-0.62, 5.3, 5.74], [-3.37, 0.61, 5.79], [-4.76, -0.19, 7.98], [-0.55, 2.15, 7.94], [-1.94, 4.64, 7.93], [-4.76, 4.59, 7.88], [-0.61, 6.89, 8.01], [-2.08, 6.05, 10.25], [-4.75, 1.3, 10.61], [-0.66, 3.71, 10.24], [-1.83, 1.11, 10.62], [0.65, 5.97, 10.29], [2.07, 2.17, 1.35], [6.18, 4.5, 1.3], [4.78, 6.87, 1.35], [3.48, 4.48, 1.34], [2.09, 6.83, 1.33], [4.8, 2.12, 1.34], [3.44, 1.36, 3.54], [2.09, 3.72, 3.56], [6.16, 6.07, 3.54], [4.8, 3.72, 3.53], [3.44, 6.06, 3.54], [0.72, 1.36, 3.55], [4.81, 0.6, 5.76], [3.45, 2.95, 5.75], [2.09, 5.3, 5.76], [0.72, 2.93, 5.75], [4.78, 5.31, 5.74], [2.08, 0.57, 5.76], [0.69, -0.18, 7.98], [4.75, 2.14, 7.93], [3.44, 4.53, 7.98], [2.1, 2.12, 7.97], [0.74, 4.47, 7.98], [4.77, 6.9, 8.01], [3.36, 6.02, 10.24], [0.72, 1.35, 10.31], [4.83, 3.71, 10.21], [3.51, 1.3, 10.28], [2.12, 3.62, 10.16], [6.16, 5.91, 10.19], [-3.31, 2.38, 8.58]], "top_of_the_easiest_route_A": [[0.22, 5.04, 19.52], [-2.15, 3.56, 19.55], [-4.52, 2.13, 19.56], [-1.58, 0.84, 19.54], [-2.64, 6.32, 19.55], [5.66, 5.04, 19.52], [3.28, 3.56, 19.55], [0.91, 2.13, 19.56], [3.86, 0.84, 19.54], [2.8, 6.32, 19.55], [-5.72, 2.32, 21.83], [-1.53, 4.69, 21.83], [-4.34, 0.01, 21.92], [-4.2, 4.62, 21.78], [-1.58, -0.14, 21.87], [-2.92, 2.25, 21.82], [-0.28, 2.32, 21.83], [3.91, 4.69, 21.83], [1.1, 0.01, 21.92], [1.24, 4.62, 21.78], [3.85, -0.14, 21.87], [2.52, 2.25, 21.82], [-5.84, 0.07, 12.55], [-1.64, 5.9, 11.3], [-3.97, 4.36, 12.67], [-1.05, 3.05, 12.6], [-3.34, 1.43, 12.55], [-2.78, 6.41, 14.81], [0.06, 5.03, 14.81], [-2.36, 3.58, 14.95], [-4.73, 2.17, 14.92], [-1.79, 0.78, 14.95], [-1.27, 5.73, 17.18], [-3.72, 4.32, 17.2], [-0.7, 2.89, 17.22], [-3.17, 1.46, 17.23], [-5.6, 0.04, 17.23], [-0.39, 0.22, 12.68], [4.08, 5.61, 12.63], [1.46, 4.36, 12.5], [4.55, 2.79, 12.63], [2.12, 1.53, 12.69], [2.56, 6.42, 14.89], [5.58, 5.03, 14.96], [3.09, 3.62, 14.91], [0.65, 2.2, 14.93], [3.71, 0.84, 14.94], [4.16, 5.7, 17.22], [1.7, 4.29, 17.19], [4.74, 2.88, 17.23], [2.26, 1.48, 17.22], [-0.15, 0.05, 17.22], [-3.31, 2.14, 1.36], [0.78, 4.47, 1.31], [-0.62, 6.84, 1.34], [-1.91, 4.44, 1.32], [-3.3, 6.79, 1.33], [-0.58, 2.08, 1.33], [-1.92, 1.32, 3.55], [-3.27, 3.67, 3.54], [0.8, 6.02, 3.54], [-0.54, 3.65, 3.55], [-1.89, 6.03, 3.5], [-4.64, 1.3, 3.51], [-0.51, 0.48, 5.79], [-1.89, 2.87, 5.78], [-3.19, 5.24, 5.66], [-4.62, 2.85, 5.74], [-0.51, 5.22, 5.73], [-3.24, 0.53, 5.75], [-4.58, -0.22, 7.98], [-0.48, 2.03, 8.0], [-1.69, 4.4, 7.97], [-3.23, 2.1, 8.02], [-0.39, 6.72, 7.89], [-4.66, 1.31, 10.27], [-0.4, 3.75, 10.2], [-1.82, 1.3, 10.32], [-3.01, 3.62, 10.49], [0.88, 6.0, 10.18], [2.11, 2.14, 1.35], [6.22, 4.47, 1.3], [4.83, 6.83, 1.34], [3.52, 4.44, 1.33], [2.14, 6.8, 1.33], [4.84, 2.09, 1.34], [3.52, 1.32, 3.55], [2.17, 3.68, 3.55], [6.24, 6.03, 3.53], [4.88, 3.67, 3.55], [3.5, 6.03, 3.51], [0.8, 1.3, 3.54], [4.91, 0.53, 5.75], [3.55, 2.88, 5.8], [2.21, 5.24, 5.75], [0.84, 2.82, 5.78], [4.89, 5.25, 5.71], [2.18, 0.49, 5.76], [1.47, -0.38, 8.99], [4.89, 2.07, 8.01], [3.53, 4.44, 7.98], [2.21, 2.0, 7.98], [0.94, 4.38, 7.96], [4.88, 6.88, 8.02], [3.55, 6.08, 10.22], [0.77, 1.44, 10.56], [4.99, 3.72, 10.37], [3.56, 1.21, 10.42], [2.33, 3.58, 10.24], [6.25, 6.0, 10.54], [-4.46, 4.63, 8.07]]}, "notes_on_the_results": {"doubts": ["For Th in place of Ir, with one Ir vacancy, at the interface: its highest hop along [-101] moves 4 atoms at once, by 7.0 Å in all, in a cell only 8.2 Å wide, so its barrier may depend on that width.", "For Th in place of Ir, with one Ir vacancy, at the interface: its highest hop along [1-21] moves 4 atoms at once, by 7.0 Å in all, in a cell only 8.2 Å wide, so its barrier may depend on that width."]}, "run_times": ["search for forms and paths on the learned potential PET-MAD, 18 runs (107 to 112 atoms): 2 to 3,549 s each on 8 vCPUs (AMD EPYC, Intel Xeon).", "search for forms and paths on the learned potential PET-MAD, 2 runs (111 to 113 atoms): 2,077 to 2,475 s each on 16 vCPUs (Intel Xeon).", "force constants on the learned potential PET-MAD, from which DFT's optimiser starts, 17 runs (111 to 112 atoms): 31 to 132 s each on 8 vCPUs (AMD EPYC, Intel Xeon).", "r²SCAN relaxations of forms, paths and saddles in the DFT code, 22 runs (111 to 112 atoms): 22 to 227 s each on one H100.", "r²SCAN single point, with a search for lower electronic states, in the DFT code, 9 runs (111 to 112 atoms): 51 to 74 s each on one H100.", "PBEsol stresses of the perfect crystal, for its lattice, in the DFT code (1 atoms): 5 s on 16 vCPUs (AMD EPYC).", "PBEsol single point, with a search for lower electronic states, in the DFT code, 8 runs (107 to 112 atoms): 213 to 1,306 s each on 8 vCPUs (AMD EPYC, AMD EPYC 9755, Intel Xeon).", "RPBE stresses of the perfect crystal, for its lattice, in the DFT code (1 atoms): 5 s on 16 vCPUs (AMD EPYC).", "RPBE single point, with a search for lower electronic states, in the DFT code, 8 runs (107 to 112 atoms): 240 to 1,168 s each on 8 vCPUs (AMD EPYC, AMD EPYC 9755, Intel Xeon).", "r²SCAN single point, with a search for lower electronic states, in the DFT code, 2 runs (108 to 112 atoms): 44 to 49 s each on one H200.", "r²SCAN relaxations of forms, paths and saddles in the DFT code, 5 runs (107 to 108 atoms): 714 to 2,849 s each on 8 vCPUs (Intel Xeon).", "r²SCAN single point, with a search for lower electronic states, in the DFT code, 5 runs (107 to 108 atoms): 349 to 756 s each on 16 vCPUs (AMD EPYC, Intel Xeon, Intel Xeon 6975P-C)."]}